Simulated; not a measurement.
{"subject": "Segregation of Ag to the Σ5 (001) twist boundary of Cu (fcc)", "series": ["Guests at the Σ5 (001) twist boundary of Cu (fcc), in which the guest changes", "Ag at the grain boundaries of Cu (fcc), in which the boundary changes", "Ag at the Σ5 (001) twist boundary of fcc metals, in which the host changes"], "method": "Plane-wave PAW r²SCAN, at a cutoff of 450 eV, with no spin–orbit coupling, zero-point energy or entropy. The periodic cell has 150 sites and one guest for every 0.64 nm² of the boundary, 8.0 Å from its images. Its size is fixed, and its second boundary, whose atoms are held, is 14.6 Å away. The learned potential PET-MAD proposed forms at the boundary from 35 starts. r²SCAN relaxed 7 of those forms, mostly the likeliest to be lowest. The perfect crystal, in a cell of 108 sites, was searched likewise. The starts had the guest both on sites and in holes, and an atom that it replaces goes to the perfect crystal. The boundary has more symmetry than the whole cell, so some of the forms that were relaxed may be near copies. Only the lowest of any that match is listed. A guest beside a vacancy wasn't tried, and a large one may lie lower there. Relaxations ran to 0.015 eV/Å, looser than the program's default, on 6 k-points with a Gaussian smearing of 0.25 eV. Each energy is a single point on 33 k-points, at a smearing of 0.15 eV, with a search for lower electronic states, extrapolated to no smearing. In those the program solves a few k-points and interpolates to the rest, which isn't its default, and the search's trials take a coarser mesh. The other cells' meshes are about as dense. The other methods are such single points on r²SCAN's lowest structures, scaled to their own volume of Cu: PBEsol (360 eV, lengths × 0.9964) and RPBE (360 eV, lengths × 1.0269). Neighbours are an element's atoms up to 1.25 times as far as its nearest. A segregation energy is a form's energy less that of the guest's lowest form in the perfect crystal, so a negative one means that the boundary binds it. Whether the guest would dissolve or precipitate isn't tested.", "known_errors": "In our tests on 14 cases in metals, twice the area moved the lowest segregation energy by 0.04 eV on average (6% of the mean size, and at most 0.20 eV), and the change in the work of separation by 0.05 eV on average (5% of the mean size, and at most 0.39 eV). Harder searches on other potentials found a form over 0.05 eV lower, in the bulk or at the boundary, in none of 40 random cases, and on the faces in 1 of 40.", "lab_check": "This sort missed its lab check, of segregation energies in metals. Differences between guests' enthalpies in one metal were off by 0.43 eV, or 139% of their measured size. The median of three of our higher-energy boundaries stood for a polycrystal. Ours is the lowest site's energy at 0 K, while a measurement is made hot, and averages over many sites.", "clean_boundary": {"method": "r²SCAN", "crystal": "fcc", "sigma": 5, "disorientation_deg": 36.87, "energy_J_m2": 0.824, "excess_volume_A": 0.3, "work_of_separation_J_m2": 2.66, "roomiest_hole_radius_A": 1.87, "roomiest_hole_radius_in_the_bulk_A": 1.79, "repeat_in_coincidence_cells": 1, "found_by": "A search of 11,328 trials on interatomic potentials, ranked by the learned PET-MAD, varied the grains' slide, the boundary's number of atoms and its repeat, at the crystal's composition. r²SCAN relaxed the lowest candidates, and this is the lowest of those that ended soundly, or the simplest that ties with it. Another form lies within 3% of its energy."}, "in_the_perfect_crystal": [{"form": "in place of Cu", "r²SCAN": {"site_without_the_guest": {"neighbours": "12 Cu at a mean 2.53 Å", "Voronoi_volume_A3": 11.4}, "guest_to_neighbours_A": {"Cu": [2.59, 2.59, 2.59, 2.59, 2.59, 2.59, 2.59, 2.59, 2.59, 2.59, 2.59, 2.59]}, "guest_Voronoi_volume_A3": 12.3, "largest_move_of_the_host_A": 0.06, "guest_Bader_charge_e": -0.17}}], "at_the_boundary": [{"form": "in place of Cu, 0.9 Å from the plane (the roomiest site)", "r²SCAN": {"site_without_the_guest": {"neighbours": "12 Cu at a mean 2.61 Å", "Voronoi_volume_A3": 13.0}, "guest_to_neighbours_A": {"Cu": [2.65, 2.65, 2.66, 2.66, 2.67, 2.67, 2.68, 2.68, 2.69, 2.7, 2.7, 2.7]}, "guest_Voronoi_volume_A3": 13.9, "largest_move_of_the_host_A": 0.08, "guest_Bader_charge_e": -0.12, "segregation_energy_eV": -0.52}}, {"form": "in place of Cu, 1.1 Å from the plane", "r²SCAN": {"site_without_the_guest": {"neighbours": "10 Cu at a mean 2.51 Å", "Voronoi_volume_A3": 12.2}, "guest_to_neighbours_A": {"Cu": [2.45, 2.58, 2.59, 2.59, 2.63, 2.63, 2.64, 2.65, 2.69, 2.74, 2.96]}, "guest_Voronoi_volume_A3": 13.7, "largest_move_of_the_host_A": 0.22, "guest_Bader_charge_e": -0.13, "segregation_energy_eV": -0.28}}, {"form": "in place of Cu, 2.9 Å from the plane (the tightest site)", "r²SCAN": {"site_without_the_guest": {"neighbours": "12 Cu at a mean 2.52 Å", "Voronoi_volume_A3": 11.3}, "guest_to_neighbours_A": {"Cu": [2.58, 2.58, 2.58, 2.58, 2.59, 2.59, 2.59, 2.59, 2.62, 2.62, 2.62, 2.62]}, "guest_Voronoi_volume_A3": 12.4, "largest_move_of_the_host_A": 0.16, "guest_Bader_charge_e": -0.16, "segregation_energy_eV": 0.01}}], "lowest_form": {"segregation_energy_eV": {"r²SCAN": -0.52, "PBEsol": -0.51, "RPBE": -0.44}, "agreement": "The methods agree on the sign. In r²SCAN, PBEsol and RPBE the boundary binds the guest. They span 0.08 eV, or 15% of the largest."}, "cohesion": {"method": "The cell is parted at the weakest cut that was found for the clean boundary (others may be as weak) by 13 Å of vacuum, with a dipole correction, and relaxed. The change in the work of separation is the guest's energy on the faces less that in its lowest form at the boundary (Rice and Wang's measure), so a positive one strengthens it and a negative one embrittles it. This is ideal brittle parting, with no plasticity, and it matters only as far as the guest gathers there. r²SCAN relaxed 2 of the potential's forms on the faces.", "lab_check": "This sort passed its lab check, of the sign of a guest's effect on cohesion in metals. Most of those measurements are loose, and the size of the change is unchecked.", "with_the_guest_in_its_lowest_form_on_or_just_under_either_face": {"form": "in place of Cu, 0.4 Å beyond the outermost plane of a face", "r²SCAN": {"site_without_the_guest": {"neighbours": "8 Cu at a mean 2.51 Å"}, "guest_off_that_site_A": 0.36, "guest_to_neighbours_A": {"Cu": [2.64, 2.64, 2.64, 2.64, 2.71, 2.71, 2.71, 2.71]}, "largest_move_of_the_host_A": 0.11, "guest_Bader_charge_e": -0.09, "change_in_work_function_eV": -0.03, "segregation_energy_eV": -0.74}, "change_in_work_of_separation_eV_per_guest": {"r²SCAN": -0.22, "PBEsol": -0.17, "RPBE": -0.21}, "at_this_coverage": {"r²SCAN": {"J_m2": -0.06, "percent_of_the_clean_work": -2.1}}, "agreement": "The methods agree on the sign. In r²SCAN, PBEsol and RPBE it lowers the work of separation of the boundary. They span 0.05 eV, or 23% of the largest."}, "with_the_guest_left_where_that_cut_finds_it": "the same form"}, "structure": {"about": "The lowest form at the boundary, relaxed in r²SCAN, in Å, from the guest outwards. The boundary is normal to z.", "cell": [[5.654, 5.654, 0.0], [-5.654, 5.654, 0.0], [-2.822, -0.526, 27.417]], "atoms": "Ag 0.00 0.00 0.00; Cu 0.53 -1.70 1.97; Cu -1.71 -0.51 1.96; Cu 1.71 0.53 1.97; Cu -0.52 1.72 1.96; Cu -1.19 2.38 -0.23; Cu 2.39 1.18 -0.23; Cu 1.18 -2.39 -0.23; Cu -2.39 -1.19 -0.23; Cu 0.56 1.70 -2.02; Cu -1.70 0.55 -2.02; Cu 1.70 -0.56 -2.02; Cu -0.56 -1.70 -2.02; Cu 1.12 3.30 -0.24; Cu -3.31 1.12 -0.24; Cu 3.31 -1.13 -0.24; Cu -1.12 -3.31 -0.24; Cu 0.00 0.01 3.72; Cu 0.00 -0.01 -3.80; Cu -2.82 -2.82 1.72; Cu -2.82 2.83 1.72; Cu -0.51 -3.97 1.93; Cu -3.98 0.52 1.93; Cu 3.99 -0.50 1.93; Cu 0.52 4.00 1.93; Cu -1.15 -2.27 3.67; Cu -2.27 1.17 3.67; Cu 2.28 -1.15 3.68; Cu 1.16 2.29 3.68; Cu 2.83 2.82 -2.05; Cu -0.57 3.99 -1.99; Cu 2.83 -2.83 -2.05; Cu -3.99 -0.57 -1.99; Cu 3.99 0.56 -1.99; Cu 0.57 -3.99 -1.99; Cu -1.13 2.26 -3.80; Cu 2.27 1.12 -3.80; Cu -2.26 -1.13 -3.80; Cu 1.13 -2.27 -3.80; Cu -3.39 -1.14 3.68; Cu 1.16 -3.38 3.68; Cu -1.15 3.40 3.68; Cu 3.40 1.16 3.68; Cu -3.40 1.12 -3.80; Cu 1.12 3.39 -3.80; Cu 3.40 -1.13 -3.80; Cu -1.12 -3.40 -3.80; Cu 5.65 0.00 -0.02; Cu 0.57 -1.69 5.46; Cu -1.70 -0.55 5.46; Cu -0.56 1.71 5.46; Cu 1.71 0.58 5.46; Cu 0.57 1.69 -5.59; Cu -1.69 0.56 -5.59; Cu -0.56 -1.70 -5.59; Cu 1.70 -0.57 -5.59; Cu -0.56 -3.94 5.47; Cu -5.65 0.01 3.73; Cu -3.95 0.58 5.47; Cu 3.96 -0.55 5.47; Cu -2.82 -2.82 5.48; Cu 0.57 3.96 5.47; Cu -2.82 2.84 5.48; Cu 5.65 -0.01 -3.81; Cu 2.83 2.82 -5.58; Cu 2.83 -2.83 -5.58; Cu -0.57 3.95 -5.60; Cu -3.96 -0.57 -5.60; Cu 3.96 0.56 -5.60; Cu 0.57 -3.96 -5.59; Cu 0.00 0.01 7.24; Cu 0.00 -0.01 -7.37; Cu -1.12 -2.25 7.25; Cu 2.26 -1.12 7.25; Cu 1.14 2.27 7.25; Cu -2.25 1.14 7.26; Cu -1.13 2.26 -7.37; Cu 2.26 1.12 -7.37; Cu 1.14 -2.27 -7.37; Cu -2.26 -1.14 -7.38; Cu 1.14 -3.38 7.25; Cu -3.39 -1.12 7.25; Cu -1.13 3.40 7.25; Cu 3.40 1.14 7.26; Cu 1.14 3.38 -7.37; Cu -3.39 1.12 -7.37; Cu -1.13 -3.40 -7.37; Cu 3.39 -1.14 -7.39; Cu -5.65 0.01 7.25; Cu 0.57 -1.68 9.03; Cu -1.69 -0.56 9.04; Cu 1.69 0.58 9.04; Cu -0.55 1.71 9.04; Cu 5.66 -0.01 -7.38; Cu 0.57 1.69 -9.16; Cu -1.69 0.57 -9.16; Cu 1.69 -0.57 -9.17; Cu -0.55 -1.70 -9.16; Cu -2.82 -2.81 9.04; Cu -0.55 -3.95 9.04; Cu 0.57 3.97 9.03; Cu -3.96 0.58 9.04; Cu 3.96 -0.56 9.04; Cu -2.82 2.85 9.04; Cu 0.57 -3.96 -9.15; Cu -0.55 3.95 -9.16; Cu 2.83 2.81 -9.17; Cu -3.96 -0.57 -9.16; Cu 3.96 0.57 -9.17; Cu 2.83 -2.84 -9.17; Cu 0.02 -0.01 10.83; Cu 0.01 0.02 -10.96; Cu -2.25 1.14 10.77; Cu -1.10 -2.24 10.83; Cu 2.24 -1.13 10.83; Cu 1.13 2.30 10.83; Cu -2.25 -1.14 -10.90; Cu -1.10 2.24 -10.97; Cu 2.24 1.13 -10.97; Cu 1.13 -2.29 -10.97; Cu 1.13 -3.36 10.83; Cu -3.41 -1.13 10.83; Cu -1.10 3.41 10.83; Cu 3.40 -1.14 -10.90; Cu 1.13 3.36 -10.97; Cu -3.41 1.13 -10.96; Cu -2.25 -4.51 10.77; Cu 4.55 2.24 -10.97; Cu -5.64 -0.01 10.83; Cu 5.67 0.02 -10.96; Cu -0.58 1.64 12.56; Cu 1.73 0.65 12.56; Cu -1.76 -0.53 12.56; Cu -0.58 -1.64 -12.70; Cu 1.73 -0.64 -12.70; Cu -1.76 0.53 -12.70; Cu 0.57 -1.68 12.78; Cu 0.57 1.68 -12.92; Cu -2.75 2.82 12.56; Cu 3.89 -0.53 12.56; Cu -2.75 -2.84 12.56; Cu -3.93 0.65 12.56; Cu -0.58 -4.02 12.56; Cu 3.89 0.53 -12.70; Cu 2.90 -2.82 -12.70; Cu 2.90 2.84 -12.70; Cu 0.57 -3.97 -12.92; Cu 1.73 5.01 -12.70; Cu 5.08 -1.64 -12.70; Cu -5.08 -1.68 12.78"}, "run_times": ["relaxations with the learned potential PET-MAD, which propose the guest's sites, 3 runs (108 to 150 atoms): 126 to 187 s each on 16 vCPUs (AMD EPYC, Intel Xeon).", "r²SCAN relaxation, 4 runs (108 to 109 atoms): 87 to 290 s each on 8 vCPUs (AMD EPYC).", "r²SCAN single point, with a search for lower electronic states, in the DFT code, 11 runs (108 to 150 atoms): 354 to 5,364 s each on 16 vCPUs (AMD EPYC, Intel Xeon).", "r²SCAN single point, with a search for lower electronic states, in the DFT code (108 atoms): 40 s on one H200.", "PBEsol stresses of the perfect crystal, for its lattice, in the DFT code (1 atoms): 4 s on 16 vCPUs (AMD EPYC).", "PBEsol single point, with a search for lower electronic states, in the DFT code, 2 runs (108 atoms): 292 to 319 s each on 8 vCPUs (AMD EPYC).", "RPBE stresses of the perfect crystal, for its lattice, in the DFT code (1 atoms): 5 s on 16 vCPUs (AMD EPYC).", "RPBE single point, with a search for lower electronic states, in the DFT code, 2 runs (108 atoms): 348 to 466 s each on 8 vCPUs (AMD EPYC).", "r²SCAN relaxation (150 atoms): 11 s on one H200.", "r²SCAN relaxation, 12 runs (150 to 151 atoms): 106 to 622 s each on 16 vCPUs (AMD EPYC, AMD EPYC 9755, Intel Xeon, Intel Xeon 6975P-C).", "PBEsol single point, with a search for lower electronic states, in the DFT code, 3 runs (150 atoms): 820 to 1,404 s each on 16 vCPUs (AMD EPYC, Intel Xeon, Intel Xeon 6975P-C).", "RPBE single point, with a search for lower electronic states, in the DFT code, 3 runs (150 atoms): 439 to 1,252 s each on 16 vCPUs (AMD EPYC, AMD EPYC 9R45, Intel Xeon).", "PBEsol single point, with a search for lower electronic states, in the DFT code (150 atoms): 29 s on one H200.", "RPBE single point, with a search for lower electronic states, in the DFT code (150 atoms): 31 s on one H200."]}